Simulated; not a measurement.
{"reaction": "WCp2 + GeH4 → WH(GeH3)Cp2", "what": "Oxidative addition in the gas: the metal inserts into the Ge–H bond of GeH4.", "abbreviations": {"Cp": "cyclopentadienyl, C5H5"}, "about": "One reaction of two uncharged molecules in the gas. The first is a precursor for atomic layer or chemical vapour deposition, a fragment of one or the product of its earlier exchanges, and the other a co-reactant, etchant, by-product or radical that it may meet. Such reactions run where doses overlap, and are only analogues of those on a surface. The reaction was listed by rule, so the same pair may react faster in another way, and its molecules may never have been made. Each is taken as a monomer, though some, such as BH3 and many of Al's, dimerise. Formulas show which atoms are joined, and no multiple bonds.", "method": {"program": "PySCF 2.15.1, in Gaussian basis sets with density fitting. Elements beyond Kr have scalar-relativistic core potentials, and lighter ones no relativity.", "search": "The learned potential OrbMol-v2 searched each molecule's shapes, conformers and spins. It sought the path from random guesses with the bonds half made, and by drawing the free molecules together, and followed each saddle down on both sides. Isomers of one complex are taken to interconvert freely.", "structures": "The lowest few forms of each molecule and the lowest path's saddles were relaxed in ωB97X-D3(BJ), in def2-TZVP with def2-SVP on C and H. So were that path's intermediates, and the reactants' complex and the deepest one where the potential binds them by over 34 kJ/mol, in one whole spin. That functional also gave the harmonic vibrations (by finite differences), the dipoles, the Mayer bond orders and the Hirshfeld charges, whose free atoms are spherical, spin-restricted Hartree–Fock ones.", "energies": "Single points on those structures in def2-TZVPD, with no counterpoise correction. ωB97M-V is the main method, and each molecule has the spin that is lowest in it. Open shells are unrestricted, and so is a singlet saddle, pair's complex or molecule with a partly filled d shell, where ωB97X-D3(BJ) finds that lower. Those states were tested for stability only in that functional, from which the others start. The d⁰ molecules of Cr, Ru and Os were tested too, unless a doubt says otherwise, but are taken as open shells only where all four functionals prefer that by 8 kJ/mol or more, since exact exchange favours it. Other singlet molecules are restricted and untested. r²SCAN has no exact exchange, and usually puts barriers too low. Spin–orbit coupling is left out, but for the levels of free O, OH and halogen atoms, which are from separate first-order PBE0 runs in our DFT code.", "thermal_terms": "Ideal gases at 1 bar, of rigid rotors with unscaled harmonic vibrations, each in one conformer. The entropy of modes under about 100 cm⁻¹ is damped by Grimme's formula. All the methods share these terms.", "rates": "Transition-state theory from the free reactants over each saddle, with Eckart's tunnelling. That is in series with their meeting, as hard spheres 5 Å across, and with the products' parting, by detailed balance with such a meeting (or for a single product, with its falling apart at kT/h). They're forward rates, in the limit of high pressure, with any complex in a steady state. An error of 10 kJ/mol changes one eightfold at 300 °C. The shared entropies' error can be tenfold too, and isn't in the spread."}, "known_errors": ["Against measurements on small molecules, ωB97M-V missed three of our five marks. Its reaction enthalpies are off by 7 kJ/mol on average (8%) in 27 cases with no transition metal, which passed, and by 20 (24%) in 14 with one, which missed. Its 16 rates of abstraction are off threefold on average, which passed. Its 12 other rates are off twentyfold, and their changes between like cases by 106%, which missed. The worst are its only two of transition metals: Ti(NMe2)4 with NH3 is ten million times too slow, for no known reason, and Fe(CO)4 with H2, which changes spin, 20,000 times too fast. Its 20 activation energies are off by 7 kJ/mol (42%), which missed. In that order CCSD(T), which lacks that Ti case, is off by 6%, 16%, elevenfold, eightfold and 21%. Four more cases have no calculated rate. Nearly all the rates are of silanes and germanes, and none is of Mo, W, Ru, Rh or Ir, nor of an exchange between centres, a silylation, an addition to an oxo or a transfer of O.", "In 47 random cases with a rate, most of them small, a separate search from other random starts gave one over ten times higher in 1 (2%), by 300,000 times, and over ten times lower in 2.", "DFT refines only the potential's lowest saddle for a stage, unless that fails. "], "molecules": {"WCp2": {"spin": "triplet", "other_spins_over_it_kJ_mol": {"singlet, as one determinant that mixes spins (⟨S²⟩ is 0.99 in ωB97M-V), so the pure spin's gap can be twice this": {"ωB97M-V": 17.7, "PW6B95-D3(BJ)": 16.2, "PBE0-D3(BJ)": 18.0, "r²SCAN-D4": 18.8}}, "charges_e": ["W +0.20"], "dipole_D": 0.37, "symmetry_number": 10}, "GeH4": {"spin": "singlet", "reacting_bonds": ["Ge–H 1.53 Å, order 0.96"], "charges_e": ["Ge +0.24"], "dipole_D": 0.0, "symmetry_number": 12}, "WH(GeH3)Cp2": {"spin": "singlet", "reacting_bonds": ["W–Ge 2.58 Å, order 0.94", "W–H 1.70 Å, order 0.86"], "charges_e": ["W +0.16"], "dipole_D": 3.96, "symmetry_number": 1}}, "the_parted_bond_in_the_product": "Ge–H 2.61 Å, order 0.00", "reaction_enthalpy_at_298_K_kJ_mol": {"ωB97M-V": -193.1, "PW6B95-D3(BJ)": -205.0, "PBE0-D3(BJ)": -200.7, "r²SCAN-D4": -191.1, "range": "13.9 kJ/mol, 7% of their mean size", "signs": "agree"}, "of_which_zero_point_kJ_mol": 15.3, "reaction_entropy_at_298_K_J_mol_K": -162.6, "ωB97M-V_reaction_free_energy_at_1_bar_kJ_mol": {"100 °C": -132.4, "200 °C": -116.2, "300 °C": -100.1, "400 °C": -84.3}, "paths": [{"whole_spin": "singlet", "tries": 76, "path": "The lowest found. A lower one may exist.", "stages": [{"saddle_between": "the reactants' complex and the product, by descents in DFT", "imaginary_mode_cm-1": "202i", "enthalpy_over_the_free_reactants_at_298_K_kJ_mol": {"ωB97M-V": 26.6, "PW6B95-D3(BJ)": 16.3, "PBE0-D3(BJ)": 19.0, "r²SCAN-D4": 22.4, "range": "10.3 kJ/mol, 49% of their mean size", "signs": "agree"}, "of_which_zero_point_kJ_mol": 2.5, "entropy_at_298_K_J_mol_K": -126.5, "parting": ["Ge–H 1.55 Å, order 0.84"], "forming": ["W–Ge 3.65 Å, order 0.12", "W–H 2.43 Å, order 0.11"], "charge_on_the_first_reactants_atoms_e": 0.01, "spin_on_them": 0.09, "structure_Å": "W 0.00 0.00 0.00; C -1.90 -0.73 0.90; H -2.73 -0.10 1.19; C -1.75 -1.43 -0.35; H -2.44 -1.37 -1.19; C -0.58 -2.24 -0.27; H -0.20 -2.88 -1.06; C 0.02 -2.06 1.01; H 0.91 -2.57 1.37; C -0.79 -1.13 1.74; H -0.63 -0.82 2.78; C 0.87 1.64 1.22; H 0.85 1.65 2.31; C 1.94 1.16 0.40; H 2.87 0.70 0.75; C 1.60 1.41 -0.96; H 2.21 1.14 -1.82; C 0.32 2.03 -1.00; H -0.20 2.37 -1.89; C -0.15 2.19 0.36; H -1.05 2.71 0.67; Ge -0.08 -0.65 -3.59; H -1.44 -1.36 -3.56; H -0.28 0.83 -3.96; H 0.62 -0.78 -2.21; H 0.80 -1.31 -4.67"}]}, {"whole_spin": "triplet", "tries": 160, "path": "The lowest found. A lower one may exist.", "stages": [{"imaginary_mode_cm-1": "129i", "enthalpy_over_the_free_reactants_at_298_K_kJ_mol": {"ωB97M-V": 51.7, "PW6B95-D3(BJ)": 36.5, "PBE0-D3(BJ)": 35.8, "r²SCAN-D4": 36.1, "range": "15.9 kJ/mol, 40% of their mean size", "signs": "agree"}, "of_which_zero_point_kJ_mol": 3.6, "entropy_at_298_K_J_mol_K": -145.4, "parting": ["Ge–H 1.72 Å, order 0.51"], "forming": ["W–Ge 2.82 Å, order 0.50", "W–H 1.94 Å, order 0.39"], "charge_on_the_first_reactants_atoms_e": 0.17, "spin_on_them": 1.81, "structure_Å": "W 0.00 0.00 0.00; C -2.00 -0.77 0.73; H -2.74 -0.11 1.18; C -1.89 -1.07 -0.67; H -2.51 -0.66 -1.46; C -0.84 -2.02 -0.82; H -0.50 -2.44 -1.77; C -0.34 -2.35 0.46; H 0.47 -3.05 0.67; C -1.03 -1.57 1.43; H -0.93 -1.63 2.51; C 1.12 2.01 0.47; H 1.48 2.35 1.44; C 1.90 1.38 -0.55; H 2.93 1.06 -0.45; C 1.07 1.20 -1.69; H 1.37 0.73 -2.62; C -0.21 1.76 -1.42; H -1.05 1.83 -2.11; C -0.19 2.25 -0.07; H -1.00 2.77 0.43; Ge 1.60 -0.35 2.30; H 0.68 0.46 3.25; H 1.64 -0.82 0.64; H 2.98 0.35 2.41; H 1.72 -1.74 2.97"}]}], "rates": {"whole_spin": "singlet", "°C": [100, 200, 300, 400], "log10_rate_constant_cm3_per_molecule_and_s": {"ωB97M-V": [-16.8, -15.9, -15.3, -14.9], "PW6B95-D3(BJ)": [-15.4, -14.8, -14.4, -14.1], "PBE0-D3(BJ)": [-15.8, -15.1, -14.6, -14.3], "r²SCAN-D4": [-16.2, -15.5, -14.9, -14.5], "range": [1.4, 1.1, 0.9, 0.8]}, "ωB97M-V_log10_chance_per_collision": [-7.3, -6.4, -5.9, -5.4], "ωB97M-V_limited_at_300_°C_by": "a saddle", "ωB97M-V_tunnelling_factor_at_the_highest_saddle": [1.0, 1.0, 1.0, 1.0]}, "doubts": ["A single product has to lose its energy in collisions, so at a reactor's low pressure the rate can be far lower, or the product may fall apart in another way.", "An open 5d shell has strong spin–orbit coupling, which is left out, and can move these energies by tens of kJ/mol.", "Some of these results are doubtful; see the notes after them."], "notes_on_the_results": {"doubts": ["The singlet saddle mixes spins (⟨S²⟩ is 0.90 in ωB97M-V, for 0), so one determinant describes it poorly, and nothing was projected out.", "The rate is the singlet path's, which the reactants in their lowest spins can reach only by a change of spin. That crossing wasn't calculated, and can make it far slower.", "The triplet path, which the reactants enter with no crossing, gives a log10 rate constant of -18.4 at 300 °C in ωB97M-V, which is what would remain if they never crossed on the way in."]}, "run_times": ["search over shapes, conformers and spins, with the learned potential OrbMol-v2, 2 runs (5 to 21 atoms): 10 to 312 s each on 4 vCPUs (AMD EPYC, Intel Xeon).", "ωB97X-D3(BJ) relaxations and vibrations, and single points in four functionals, in PySCF (21 atoms): 5,001 s on 8 vCPUs (AMD EPYC).", "ωB97X-D3(BJ) relaxations and vibrations, and single points in four functionals, in PySCF (5 atoms): 24 s on 4 vCPUs (AMD EPYC).", "search over shapes, conformers and spins, with the learned potential OrbMol-v2 (26 atoms): 266 s on 16 vCPUs (AMD EPYC).", "ωB97X-D3(BJ) relaxations and vibrations, and single points in four functionals, in PySCF (26 atoms): 3,859 s on 16 vCPUs (AMD EPYC).", "search for a reaction's path, with the learned potential OrbMol-v2, 3 runs (26 atoms): 626 to 1,856 s each on 16 vCPUs (AMD EPYC, Intel Xeon).", "ωB97X-D3(BJ) single points along a path, and a saddle search from its top, in PySCF (26 atoms): 12,601 s on 16 vCPUs (AMD EPYC).", "ωB97X-D3(BJ) saddle search and vibrations, and single points in four functionals, in PySCF (26 atoms): 5,846 s on 16 vCPUs (AMD EPYC)."]}